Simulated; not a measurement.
{"formula": "Ra3Si2B6O16", "space_group": "P-1", "property": "Bader charges", "method": {"name": "r²SCAN, with Bader's analysis of the density", "program": "our DFT code", "known_error": "In our tests on over 100 crystals, our DFT code's and VASP's mean charges of an element differed by 0.01 e in the median, and by about 0.3 e at most, in perchlorates, where our DFT code's match a calculation with all the electrons."}, "notes": ["Sites are numbered by element in the order of the structure's list, and are given only where an element's atoms differ by 0.05 e or more.", "A Bader charge is not an oxidation state: in a salt it's usually smaller, and in an alloy it also counts how the atoms share the space.", "Our own script averages the atoms' charges, and gives any maximum of the density on a bond between two like atoms of a non-metal or metalloid to those atoms.", "The values leave out spin–orbit coupling.", "The remaining notes are on the crystal's structure and ground state.", "Nearly all the compounds of Ra from which the hull is built are copies of like elements' compounds, so a missing competing phase is likelier than usual.", "The gap in r²SCAN is typically 20 to 30% too narrow, by our tests."], "structure": {"cell": {"a": 5.068, "b": 7.75, "c": 8.674, "alpha": 77.15, "beta": 77.71, "gamma": 87.37}, "sites": [["Ra", "1a", 0, 0, 0], ["Ra", "2i", 0.1219, 0.5766, 0.7308], ["Si", "2i", 0.2567, 0.1695, 0.5626], ["B", "2i", 0.3196, 0.7712, 0.2924], ["B", "2i", 0.4749, 0.2998, 0.9797], ["B", "2i", 0.4815, 0.0949, 0.2572], ["O", "2i", 0.0347, 0.7382, 0.3887], ["O", "2i", 0.2103, 0.3266, 0.9961], ["O", "2i", 0.2784, 0.9703, 0.6693], ["O", "2i", 0.2929, 0.1808, 0.3703], ["O", "2i", 0.3452, 0.6594, 0.1719], ["O", "2i", 0.367, 0.9538, 0.2085], ["O", "2i", 0.4036, 0.7707, 0.8896], ["O", "2i", 0.4904, 0.2881, 0.596]], "relaxed_in": "r²SCAN", "starting_structure": "a guess, made by putting other elements into another crystal's structure, with its cell estimated from like compounds, by learned potentials and a fit to DFT's volumes"}, "values": {"mean_charges_e": {"Ra": 1.71, "Si": 3.33, "B": 2.43, "O": -1.65}, "charges_of_unlike_sites_e": {"O1": -1.66, "O2": -1.6, "O3": -1.66, "O4": -1.67, "O5": -1.65, "O6": -1.65, "O7": -1.64, "O8": -1.67}, "mean_basin_volumes_Å3": {"Ra": 26.6, "Si": 2.8, "B": 1.3, "O": 14.5}}, "ground_state": {"method": "r²SCAN", "program": "our DFT code", "energy_above_hull_meV_per_atom": 0, "magnetic_order": "none"}, "run_times": {"this_property": ["Our DFT code, r²SCAN single point with Bader charges (27 atoms, 128 k-points): 23 s on 16 vCPUs (AMD EPYC)."]}}